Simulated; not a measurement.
{"property": "local vibrational modes of a defect", "host": "α-quartz SiO₂", "formula": "SiO2", "defect": "C on a site of O paired with N on a site of O", "symbol": "C_O–N_O", "charge": "+1", "space_group_of_the_host": "P3_221", "series": ["Local modes of C on a site of O paired with another defect, in α-quartz SiO₂", "Local modes of C_O–N_O in α-quartz SiO₂, by charge", "Local modes of C_O–N_O(+1) across hosts"], "method": "Every value is calculated by DFT, and not measured, in the plane-wave PAW program VASP 6.6.1, and is in the meta-GGA r²SCAN unless it's under another method's name. The cell has 72 sites, on the lattice of r²SCAN in our DFT code, with one mean-value k-point, a cutoff of 500 eV and the PAW files C_GW_new, N_GW_new, O_GW_new and Si. Its charge has a uniform background, and its forces no correction for that. Each run began with a rough one in PBEsol, from neutral atoms, whose mismatch in charge can set off a BRMIX warning there. The form and spin that it starts from were the lowest at this charge in HSE06, in a search of many sites, shapes and spins in our DFT code, on an earlier build, in which this charge is stable for some Fermi levels. That leaves out states whose carrier spreads into the host's bands. Such a search misses a lower form in about 4% of cases. r²SCAN relaxed that start, and moved each light atom (N#2 and C#1) by ±0.02 Å along three axes. The other force constants began as the perfect supercell's in r²SCAN, with guessed springs for new bonds. Those that a local mode needs were then calculated, by further moves along it, until at least 95% of it lay along calculated moves. That analysis is by our own code. To compare methods, the screened hybrid HSE06 and the GGAs PBEsol and RPBE were each set to relax the defect in that cell, and to move it there along the highest of those modes, up to three (only the highest of a degenerate set), allowing for a small change in their shape. All keep that one lattice. Each method's own would change its values. There is no dispersion term, spin–orbit coupling, temperature or zero-point expansion of the lattice.", "lab_check": "For modes of heavier atoms, r²SCAN passed a check against 45 measured lines in semiconductors, with none in an oxide. It found no mode for one. Its harmonic values of the rest were 2.0% off on average and 9% at worst, and its changes between defects in one host were 8% off, with the right sign in 269 of the 270 that were over 3%. HSE06 was about 2% off, and PBEsol and RPBE 3 to 4% too low. Over both H and heavier atoms, 45 isotope shifts were 4.6% off. Most of the measured lines were read in abstracts, reviews and tables, and no mode in a gap of the host's bands was among them.", "known_error": "In 95 defects in oxides, nitrides and other crystals with wide gaps, a cell of about twice this size changed local modes by 0.5% on average and 2.6% at most, but for one that relaxed otherwise. A 2×2×2 k-mesh changed those of about 120 defects by 0.2% on average and 3% at most. Harder PAW files at 950 eV changed 115 defects' modes by 0.5% on average and 7% at most. Moving every atom changed three defects' by at most 0.2%. A mode near a band's edge can count as local in one cell and not in another, and one can be missed if it's weakly localised, above all in a gap, or if it lies mostly on a displaced neighbour. Under 1,000 cm⁻¹ HSE06's values, which come from its forces, are now and then rough. ", "definitions": "A local mode here lies outside the perfect crystal's phonon bands (over 1% above their top, or in a gap and 2.5% clear of them), and has at least 30% of its kinetic energy on the light atoms and their neighbours. The defect's other atoms may have modes of their own, which are given apart, and only where they were calculated and lie over 2% above the bands. The point group is that of the atoms within about 3 Å of the defect, to 0.05 Å. Modes that it makes degenerate are given as one, at their mean, since the cell's shape and its k-points can split them, and can lower the point group too. Wavenumbers are harmonic unless they're called anharmonic, and are for each element's commonest isotope. Whether a mode shows in infrared absorption or Raman scattering isn't calculated. A light atom's force constants and own wavenumbers are with every other atom held, along its three principal axes, and aren't lines of a spectrum. Its quartiles are those of the wavenumbers among which its kinetic energy along that axis is shared once all atoms move. Inside the host's bands these are rough, since they rest mostly on the perfect crystal's force constants, and are no sharp lines. A small v is a vacancy.", "structure_in_r²SCAN": {"shape": "One C lies between the sites, with 1 N at 1.33 Å and 2 Si at 1.94 to 1.98 Å. One N lies 0.71 Å from a 2-fold site of O, with 1 C at 1.33 Å and 2 Si at 1.83 to 1.92 Å. A 2-fold site of O is empty, 1.40 Å from the C and 2.71 Å from the N. Those two atoms are 1.33 Å apart.", "point_group": "C1", "atoms_Å": {"C#1": "0.000 0.000 0.000", "N#2": "-1.067 -0.436 0.669", "Si#3": "-0.500 -1.265 2.203", "Si#4": "-2.924 -0.642 0.240", "Si#5": "-0.103 1.198 -1.523", "Si#6": "1.620 -1.031 0.477", "O#7": "0.904 -1.871 1.683"}, "largest_force_left_eV/Å": 0.009}, "electrons_in_r²SCAN": {"net_spin_μB": 0, "least_gap_within_one_spin_at_the_k_point_eV": 3.08, "energies_of_other_net_spins_above_it_unrelaxed_eV": {"2 μB": 2.43}}, "top_of_the_host's_phonon_bands_in_r²SCAN": "1226 cm⁻¹, from the force constants of a perfect cell of 144 sites. Those lack the long-range field of the longest longitudinal optical waves, which may lie higher, or in a gap. Without that field a gap among the optical bands can also close, and a mode in it then isn't listed.", "local_modes": [{"r²SCAN_wavenumber_cm⁻¹": 1390, "degeneracy": 1, "lies": "13% above the host's phonon bands", "motion": "It mainly stretches N#2–C#1.", "shares_of_its_kinetic_energy": {"C#1": 0.54, "N#2": 0.44}, "moves_for_a_longest_of_1": {"C#1": "0.75 0.36 -0.55", "N#2": "-0.66 -0.29 0.43"}, "changes_of_bonds_with_those_moves": {"C#1–N#2": 1.83, "N#2–Si#3": -0.27, "N#2–Si#4": -0.57, "C#1–Si#5": -0.66, "C#1–Si#6": -0.31}, "direction_of_C#1's_move": "57° from the c axis", "isotopes_in_r²SCAN": [{"change": "¹⁵N in place of ¹⁴N at N#2", "wavenumber_cm⁻¹": 1369, "shift_cm⁻¹": -20.5}, {"change": "¹³C in place of ¹²C at C#1", "wavenumber_cm⁻¹": 1360, "shift_cm⁻¹": -29.2}], "by_method_cm⁻¹": {"r²SCAN": 1390, "HSE06": 1458, "PBEsol": 1395, "RPBE": 1372}, "methods'_range_as_%_of_their_mean": 6.1}, {"r²SCAN_wavenumber_cm⁻¹": 900, "degeneracy": 1, "lies": "in the gap between the host's phonon bands, from 861 to 1062 cm⁻¹, but so near them that the longest longitudinal optical waves, which the cell lacks, may reach it", "shares_of_its_kinetic_energy": {"C#1": 0.59, "N#2": 0.26, "Si#5": 0.05}, "moves_for_a_longest_of_1": {"C#1": "0.57 -0.55 0.61", "N#2": "-0.47 0.20 -0.34", "Si#3": "0.08 -0.01 0.05", "Si#4": "0.03 -0.04 0.05", "Si#5": "-0.14 0.09 -0.10", "Si#6": "-0.03 0.08 -0.06", "O#7": "0.00 0.04 -0.03"}, "changes_of_bonds_with_those_moves": {"C#1–N#2": 0.11, "N#2–Si#3": 0.59, "N#2–Si#4": -0.54, "C#1–Si#5": 0.99, "C#1–Si#6": -0.99}, "direction_of_C#1's_move": "52° from the c axis", "isotopes_in_r²SCAN": [{"change": "¹⁵N in place of ¹⁴N at N#2", "wavenumber_cm⁻¹": 893, "shift_cm⁻¹": -7.3}, {"change": "¹³C in place of ¹²C at C#1", "no_value": "It then mixes with other modes, or no longer counts as local."}, {"change": "³⁰Si in place of ²⁸Si at Si#5", "wavenumber_cm⁻¹": 898, "shift_cm⁻¹": -1.5}], "by_method_cm⁻¹": {"r²SCAN": 900, "HSE06": 917, "PBEsol": 880, "RPBE": 884}, "methods'_range_as_%_of_their_mean": 4.1}], "light_atoms_in_r²SCAN": [{"atom": "N#2", "neighbours_Å": {"C#1": 1.333, "Si#3": 1.834, "Si#4": 1.917}, "principal_axes": [{"axis": "-0.79 -0.34 0.51", "force_constant_eV/Å²": 51.4, "own_wavenumber_cm⁻¹": 999, "quartiles_cm⁻¹": [500, 650, 1390]}, {"axis": "-0.61 0.36 -0.71", "force_constant_eV/Å²": 27.4, "own_wavenumber_cm⁻¹": 729, "quartiles_cm⁻¹": [670, 740, 900]}, {"axis": "-0.06 0.87 0.49", "force_constant_eV/Å²": 11.7, "own_wavenumber_cm⁻¹": 476, "quartiles_cm⁻¹": [380, 460, 580]}]}, {"atom": "C#1", "neighbours_Å": {"N#2": 1.333, "Si#5": 1.941, "Si#6": 1.979}, "principal_axes": [{"axis": "-0.68 -0.41 0.61", "force_constant_eV/Å²": 51.9, "own_wavenumber_cm⁻¹": 1085, "quartiles_cm⁻¹": [500, 1390, 1390]}, {"axis": "-0.72 0.50 -0.47", "force_constant_eV/Å²": 27.8, "own_wavenumber_cm⁻¹": 793, "quartiles_cm⁻¹": [670, 900, 900]}, {"axis": "0.11 0.76 0.64", "force_constant_eV/Å²": 13.1, "own_wavenumber_cm⁻¹": 544, "quartiles_cm⁻¹": [450, 580, 620]}]}], "bonds_by_method_Å": {"C#1–N#2": {"r²SCAN": 1.333, "HSE06": 1.323, "PBEsol": 1.332, "RPBE": 1.338}}, "host_crystal": {"primitive_cell_Å": ["4.9192 0.0000 0.0000", "-2.4596 4.2602 0.0000", "0.0000 0.0000 5.4160"], "supercell_matrices": {"72 sites": [[-1, -2, -1], [1, 2, -1], [2, 0, -1]]}}, "run_times": ["r²SCAN relaxation, force constants and local modes, in VASP, in the small cell (72 atoms): 2,532 s on 16 vCPUs (AMD EPYC).", "HSE06 relaxation and displacements, in VASP, in the small cell (72 atoms): 3,105 s on 16 vCPUs (Intel Xeon).", "PBEsol relaxation and displacements, in VASP, in the small cell (72 atoms): 577 s on 16 vCPUs (AMD EPYC).", "RPBE relaxation and displacements, in VASP, in the small cell (72 atoms): 567 s on 16 vCPUs (AMD EPYC).", "r²SCAN single point at another spin, in VASP, in the small cell (72 atoms): 103 s on 16 vCPUs (AMD EPYC)."]}